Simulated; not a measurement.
{"property": "ideal shear strength", "host": "WC", "host_structure": "WC-type", "load": "shear on (0 0 0 1) along [1 -1 0 0]", "series": ["Ideal strengths of WC-type WC", "The ideal strength of WC-type crystals in shear on (0 0 0 1) along [1 -1 0 0]"], "definition": "The crystal's (0 0 0 1) planes, whose normal is z, are sheared evenly towards [1 -1 0 0], which is x, with its atoms and the other five stresses relaxed. The ideal strength is the first peak of the true stress against the engineering strain, along a path that keeps the cell's periodicity and the symmetry that the load leaves. It is an upper bound for a crystal with no defects, and real ones usually fail far below it.", "method": "r²SCAN, PBEsol and RPBE each relaxed the crystal and followed its own path, in VASP 6.6.1 (a patched build), in a cell of 2 atoms with 9,261 k-points and Methfessel–Paxton smearing of 0.2 eV. All values are from plane waves to 600 eV and the PAW datasets W_sv_GW and C_GW_new. Stresses were corrected for the basis's Pulay stress. An optimiser of ours relaxed whatever the load's symmetry leaves free, until what was left should change the stress by about 1% or 0.02 GPa, though a point, even the peak, can be some 6% high where the crystal is about to give way. The highest point was then nudged, within that symmetry, and relaxed again more tightly. A fall of under 2% or 0.12 GPa isn't counted as a peak. The peak is the highest calculated point, so its strain can be off by half a step, and its stress can be about 2% low. The runs had no spin, and at the highest stress a start from parallel moments found no lower state. r²SCAN's path was tested near its highest stress, and further back if it was unstable there. The test took the phonons by finite displacements (Phonopy), at the 16 wavevectors of a supercell of 32 atoms with 192 k-points, and long waves in every direction from the elastic constants under that stress. It misses instabilities at other wavevectors, and any that has healed by that strain. Wavevectors are in the conventional cell's reciprocal vectors. There is no spin–orbit coupling, zero-point motion or temperature.", "known_errors": "On the cases calculated so far, the main method missed its check against published measurements, most of them taken from abstracts or at second hand: a crystal's lowest limit in shear differed from the stress at an indenter's first pop-in by 38% (1.9 GPa) at the median of 22 crystals, and was the higher in 12, and the order was right in 83% of the pairs whose measurements differ by over 30%. In a sample of cases, a finer k-mesh with less smearing moved most peaks by under 1%, but several metals' by up to 7%. Where a curve pauses, the mesh can also decide whether that pause counts as the first peak, and so change the value severalfold. Single points in a second code, our DFT code, on the same structures gave most peak stresses within 2%, and all over 1 GPa within 6%. A metal's first slope is less certain than its peak. ", "peak_stress_GPa": {"r2SCAN": 36.5, "PBEsol": 36.9, "RPBE": 33.0}, "agreement": "The methods span 3.9 GPa, or 11% of their mean size.", "strain_at_the_peak_percent": {"r2SCAN": 15.6, "PBEsol": 15.7, "RPBE": 15.4}, "how_the_path_ends": {"r2SCAN, PBEsol and RPBE": "The stress passes through a smooth peak."}, "earlier_instability": "In r²SCAN no tested phonon or long wave is clearly unstable at a strain of 14.0%, where the stress is 98% of its highest.", "peak_stress_over_modulus_under_this_load_r2SCAN": 0.115, "unstrained_crystal": {"space_group": "P-6m2 (187)", "conventional_cell_to_which_the_indices_refer": {"r2SCAN": {"a_ang": 2.912, "c_ang": 2.836, "gamma": 120.0}, "PBEsol": {"a_ang": 2.899, "c_ang": 2.828, "gamma": 120.0}, "RPBE": {"a_ang": 2.933, "c_ang": 2.857, "gamma": 120.0}}, "modulus_under_this_load_from_the_elastic_constants_r2SCAN_GPa": 318, "the_same_from_a_parabola_through_the_path's_first_three_points_r2SCAN_GPa": 319, "structure_r2SCAN": {"cell_ang": [[2.522, 1.456, 0.0], [-2.522, 1.456, 0.0], [0.0, 0.0, 2.836]], "atoms_ang": ["W 0.000 0.000 0.000", "C -0.841 1.456 1.418"]}}, "path_r2SCAN": {"columns": ["strain_percent", "stress_GPa", "energy_meV_per_atom", "volume_change_percent", "strain_along_z_percent", "the_W–C_bond_that_stretches_most_ang"], "rows": ["0.0 | 0.0 | 0.0 | 0.0 | 0.0 | 2.199", "1.4 | 4.44 | 2.0 | 0.0 | 0.0 | 2.215", "3.5 | 11.0 | 12.6 | 0.1 | 0.0 | 2.24", "7.0 | 21.4 | 49.6 | 0.4 | 0.2 | 2.287", "10.5 | 30.3 | 108.7 | 0.8 | 0.4 | 2.347", "12.2 | 33.6 | 144.8 | 1.1 | 0.6 | 2.388", "14.0 | 35.9 | 184.0 | 1.4 | 0.7 | 2.434", "15.6 | 36.5 | 220.0 | 1.8 | 0.8 | 2.483", "17.5 | 35.5 | 263.8 | 2.3 | 1.0 | 2.551", "21.0 | 32.1 | 337.2 | 3.3 | 1.2 | 2.67"]}, "tests_of_stability_r2SCAN": {"columns": ["strain_percent", "lowest_phonon", "stiffness_of_the_softest_long_wave_GPa"], "rows": ["14.0 | 3.93 THz at q = (0, 0, 0.5) | 61.0"]}, "path_PBEsol_strain_percent_and_stress_GPa": "0.0 0.0; 1.4 4.49; 3.5 11.1; 7.0 21.6; 10.5 30.6; 12.2 34.0; 14.0 36.2; 15.7 36.9; 17.5 36.1; 21.0 32.5", "path_RPBE_strain_percent_and_stress_GPa": "0.0 0.0; 1.4 4.08; 3.5 10.1; 7.0 19.7; 10.5 27.7; 12.2 30.7; 14.0 32.6; 15.4 33.0; 17.5 32.0; 21.0 28.5", "at_the_highest_stress_r2SCAN": {"space_group": "Cm (8)", "stresses_xx_yy_zz_yz_xz_xy_GPa_tension_positive": [0.0, -0.02, 0.01, 0.0, 36.5, 0.0], "bonds_in_the_cell_with_their_lengths_unstrained_and_here_ang": ["1 W–C: 2.20 to 2.48", "2 W–C: 2.20 to 2.24", "2 W–C: 2.20 to 2.15", "1 W–C: 2.20 to 2.08"], "structure": {"cell_ang": [[2.546, 1.455, 0.0], [-2.546, 1.455, 0.0], [0.441, 0.0, 2.859]], "atoms_ang": ["W -0.038 0.000 -0.025", "C -0.590 1.455 1.455"]}}, "run_times": ["r²SCAN relaxation of the crystal, in VASP (2 atoms): 256 s on 16 vCPUs (AMD EPYC).", "r²SCAN relaxations along the path, in VASP, 2 runs (2 atoms): 709 to 1,321 s each on 16 vCPUs (AMD EPYC, Intel Xeon).", "r²SCAN single point at the peak, and a trial of moments, in VASP (2 atoms): 603 s on 16 vCPUs (AMD EPYC).", "r²SCAN phonons and stiffness of the unstrained crystal, in VASP (32 atoms): 1,684 s on 32 vCPUs (Intel Xeon).", "r²SCAN phonons and stiffness of the strained crystal, in VASP (32 atoms): 8,290 s on 32 vCPUs (AMD EPYC).", "PBEsol relaxation of the crystal, in VASP (2 atoms): 64 s on 16 vCPUs (AMD EPYC).", "PBEsol relaxations along the path, in VASP (2 atoms): 934 s on 16 vCPUs (Intel Xeon).", "RPBE relaxation of the crystal, in VASP (2 atoms): 47 s on 16 vCPUs (AMD EPYC).", "RPBE relaxations along the path, in VASP (2 atoms): 1,222 s on 16 vCPUs (AMD EPYC)."]}